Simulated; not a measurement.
{"formula": "LuY15O24", "space_group": "C2", "property": "orbital make-up of the electronic states", "method": {"name": "r²SCAN, with Löwdin's projections of the states", "program": "our DFT code", "known_error": "In our tests on 61 crystals, our DFT code and VASP agreed within 0.05 eV on a centre and 1 point on a share nine times in ten, but another choice of orbitals often changes a share by 10 to 60% of itself, and typically moves a centre by 0.1 eV, or by 0.3 for an early metal's d and 0.7 for a metal's p."}, "notes": ["Our DFT code projects the states on free atoms' orbitals, made orthogonal by Löwdin's method, and our own script averages over energy, so counts and shares are approximate.", "A shell's centre is the mean energy of the middle 80% of its filled states, over all its element's atoms, and its marks are the means around their 10% and 90% points. Its count includes its share of the bonds, so a formally empty shell has one too.", "What a shell has below the lowest energy that is counted, as in the 2s bands of N, O and F, is left out, so its count can be short.", "Energies are from the valence-band top, and states are counted down to −12 eV. A shell may have gaps between its marks, so its centre is a mean and needn't be a level. Weight in a distant band can pull a mark far out, and the centre too.", "The shares of the highest filled and the lowest empty state are means over any states that are degenerate with them. Those within 0.3 eV can differ, since a flatter band nearby can outweigh that state.", "The d shells of Lu and Y are wide enough to take in part of the neighbours' states, so their weight in the filled states can be too high.", "r²SCAN puts Lu's filled 4f levels too high, so their centre is too shallow, and their share of the highest filled states can be too high.", "These states are calculated without spin–orbit coupling, which would split Lu 4f.", "The remaining notes are on the crystal's structure and ground state.", "The gap in r²SCAN is typically 20 to 30% too narrow, by our tests."], "caution": "Some of these results are doubtful; see the notes after them.", "structure": {"cell": {"a": 14.973, "b": 10.594, "c": 10.593, "beta": 134.95}, "sites": [["Lu", "2a", 0, 0.0005, 0], ["Y", "2a", 0, 0.4996, 0], ["Y", "2b", 0, 0.4345, 0.5], ["Y", "2b", 0, 0.9348, 0.5], ["Y", "4c", 0.0001, 0.2166, 0.2495], ["Y", "4c", 0.0008, 0.7181, 0.25], ["Y", "4c", 0.2169, 0.9677, 0.9676], ["Y", "4c", 0.218, 0.467, 0.4684], ["Y", "4c", 0.2496, 0.2166, 0.2816], ["Y", "4c", 0.2494, 0.7179, 0.2168], ["O", "4c", 0.0964, 0.8492, 0.9893], ["O", "4c", 0.0985, 0.0874, 0.7078], ["O", "4c", 0.0985, 0.3469, 0.2077], ["O", "4c", 0.0985, 0.5874, 0.4892], ["O", "4c", 0.1284, 0.0741, 0.2777], ["O", "4c", 0.1302, 0.358, 0.7821], ["O", "4c", 0.1298, 0.5773, 0.9779], ["O", "4c", 0.1301, 0.858, 0.479], ["O", "4c", 0.139, 0.1182, 0.0201], ["O", "4c", 0.1407, 0.315, 0.5203], ["O", "4c", 0.1413, 0.6185, 0.2615], ["O", "4c", 0.1411, 0.8153, 0.7622]], "relaxed_in": "r²SCAN", "starting_structure": "a guess, made by putting other elements into another crystal's structure, and relaxing or resizing it with learned potentials"}, "values": {"filled_shells": {"Lu 5d": {"electrons_per_atom": 1.2, "centre_eV": -1.99, "lower_mark_eV": -2.8, "upper_mark_eV": -0.9}, "Lu 4f": {"electrons_per_atom": 14.0, "centre_eV": -1.29, "lower_mark_eV": -1.7, "upper_mark_eV": -0.6}, "Y 4d": {"electrons_per_atom": 1.2, "centre_eV": -1.99, "lower_mark_eV": -2.8, "upper_mark_eV": -0.9}, "O 2p": {"electrons_per_atom": 4.9, "centre_eV": -1.44, "lower_mark_eV": -2.6, "upper_mark_eV": -0.4}}, "shares_within_0.3_eV_of_the_valence_band_top_percent": {"O 2p": 89, "Lu 4f": 6, "Y 4d": 2, "the rest": 3}, "shares_within_0.3_eV_of_the_conduction_band_bottom_percent": {"Y 4d": 25, "O 2p": 9, "Lu 5d": 1, "the rest": 66}, "shares_of_the_highest_filled_state_percent": {"O 2p": 87, "Lu 4f": 9, "Y 4d": 2, "the rest": 2}, "shares_of_the_lowest_empty_state_percent": {"Y 4d": 21, "O 2p": 6, "Lu 5d": 1, "the rest": 73}}, "ground_state": {"method": "r²SCAN", "program": "our DFT code", "energy_above_hull_meV_per_atom": 1, "magnetic_order": "none"}, "notes_on_the_results": {"notes": ["The rest of the states lies in shells that aren't named, such as most elements' outer s, or in no orbital, as between the atoms. At the conduction-band bottom it is so large that the named shells are a poor description. Most metals' empty p shells aren't projected on, so their neighbours' counts and shares take in part of that weight."]}, "run_times": {"this_property": ["Our DFT code, r²SCAN single point with density of states (40 atoms, 4×4×4 k-mesh, 8×8×8 k-mesh for the density of states): 5.3 min on 16 vCPUs (AMD EPYC)."]}}